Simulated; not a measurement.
{"subject": "Diffusion of C along the Σ5 (001) twist boundary of Mo (bcc)", "series": ["Solutes and the host's own atoms diffusing along the Σ5 (001) twist boundary of Mo (bcc), in which the moving element changes", "Diffusion of C along grain boundaries of Mo (bcc), in which the boundary changes", "Diffusion of C along the Σ5 (001) twist boundary of metals, in which the host changes"], "method": "Plane-wave PAW r²SCAN, at a cutoff of 450 eV, with no spin–orbit coupling, zero-point energy, tunnelling or entropy. The periodic cell has 164 sites and one defect, 10.0 Å from its images. Its size is fixed, as are the atoms at its second boundary, 13.1 Å away. The perfect crystal's cell has 128 sites, and meshes that are about as dense. A learned potential proposed the defect's forms and the hops between them, some of several atoms at once, within about 4.5 Å of the boundary. An optimiser of ours then relaxed on r²SCAN's forces the forms that might be lowest, and the forms and saddles of the lowest routes, aiming at 0.03 eV/Å, on 4 k-points and with a Gaussian smearing of 0.25 eV. Those runs had no spin. Hops in which atoms pass from site to site in a ring round the cell were left out. Each relaxed hop was traced from end to end, in steps that move no atom by more than about 1 Å, so a short one may have no points but its ends and its top. No frequencies were calculated. Each energy is a single point on 22 k-points, with a search for lower electronic states, extrapolated from a smearing of 0.15 eV. There the program solves a few k-points and interpolates to the rest, and the search's trials take a coarser mesh. The other methods are such single points on r²SCAN's deciding structures, on 22 k-points, scaled to their own volume of Mo: PBEsol (390 eV, lengths × 0.9932) and RPBE (390 eV, lengths × 1.008). Lengths, charges and moments are r²SCAN's. A route is a chain of hops that carries C on without end, at least partly along the named direction, and its migration barrier is its highest point over that defect's lowest form. Each activation energy counts from the lowest state in its own cell, so where the boundary binds the mover it can have a higher one than the crystal and still carry more. An activation energy adds the cost of forming that defect from the lowest state of C in the same cell, with the host's atoms taken from or given to the perfect crystal. C was made to travel only as an interstitial.", "known_errors": "In random cases without a gap, a second search, twice as hard and on another potential, changed the easiest direction's value by 0.03 eV on average (2% of the mean value), and by over 0.1 eV in 4 of 32, and the other direction's by 0.02 eV on average (1% of the mean value), and by over 0.1 eV in 3 of 32. In tests, mostly of metals' grain boundaries, a new search in a cell of about twice the area changed the easiest direction's value by 0.15 eV on average (8% of the mean value), and by over 0.1 eV in 7 of 12, and the other direction's by 0.13 eV on average (6% of the mean value), and by over 0.1 eV in 3 of 11. One ordered boundary or interface at 0 K isn't a real one, which is more disordered and has many routes.", "lab_check": "This sort missed its lab check, of activation energies in metals. Differences between guests in one metal were off by 0.41 eV, or 148% of their measured size. Differences between metals' self-diffusion were off by 0.50 eV, or 54% of their measured size. Most guests' measurements are of the triple product, which includes segregation, and were compared with the route's top over the guest in the perfect crystal. The median of three of our higher-energy boundaries stood for a polycrystal. Each was taken in its easiest direction, though a real polycrystal needs the harder ones too.", "clean_boundary": {"method": "r²SCAN", "crystal": "bcc", "sigma": 5, "disorientation_deg": 36.87, "energy_J_m2": 2.285, "excess_volume_A": 0.18, "work_of_separation_J_m2": 4.71, "roomiest_hole_radius_A": 2.09, "roomiest_hole_radius_in_the_bulk_A": 1.76, "repeat_in_coincidence_cells": 1, "found_by": "A search of 1,030 trials on interatomic potentials, ranked by the learned PET-MAD, varied the grains' slide, the boundary's number of atoms and its repeat, at the crystal's composition. r²SCAN relaxed the lowest candidates, and this is the lowest of those that ended soundly, or the simplest that ties with it. Another form lies within 3% of its energy."}, "in_the_perfect_crystal": [{"defect": "C on a site", "searched": {"PET-MAD": {"starts": 5, "forms": 1}, "r²SCAN": {"forms": 1}}, "forms": [{"form": "A", "C": {"neighbours_A": {"Mo": [2.12, 2.12, 2.12, 2.12, 2.12]}, "next_atom_beyond_those_A": 3.42, "Voronoi_volume_A3": 13.0, "from_the_nearest_Mo_site_A": 1.31, "Bader_charge_e": -1.35}, "over_the_lowest_form_eV": {"r²SCAN": 0.0}}], "lowest_form_over_the_lowest_state_of_C_here_eV": {"r²SCAN": 1.39, "PBEsol": 1.29, "RPBE": 1.24}}, {"defect": "C as an interstitial", "searched": {"PET-MAD": {"starts": 18, "forms": 1, "paths": 9}, "r²SCAN": {"forms": 1, "paths": 1}}, "forms": [{"form": "A", "C": {"neighbours_A": {"Mo": [1.94, 1.94, 2.18, 2.18, 2.18, 2.18]}, "next_atom_beyond_those_A": 3.54, "Voronoi_volume_A3": 9.2, "Bader_charge_e": -1.55}, "over_the_lowest_form_eV": {"r²SCAN": 0.0}}], "lowest_form_over_the_lowest_state_of_C_here_eV": {"r²SCAN": 0.0, "PBEsol": 0.0, "RPBE": 0.0}, "main_hops": [{"hop": 1, "between_forms": ["A", "A"], "atoms_that_move_A": [["C", 1.58]], "C_at_the_top": {"neighbours_A": {"Mo": [1.98, 1.99, 1.99, 1.99]}, "next_atom_beyond_those_A": 2.82, "Voronoi_volume_A3": 10.2, "Bader_charge_e": -1.39}, "top_over_its_two_ends_eV": {"r²SCAN": [1.32, 1.32]}, "top_over_the_lowest_form_eV": {"r²SCAN": 1.32}}], "lowest_route_in_any_direction": {"hops_in_a_repeat": 2, "repeat_A": 3.15, "highest_hop": 1, "migration_barrier_eV": {"r²SCAN": 1.32, "PBEsol": 1.33, "RPBE": 1.24}}}], "at_the_boundary": [{"defect": "C on a site", "searched": {"PET-OMAD": {"starts": 30, "forms": 15}, "r²SCAN": {"forms": 3}}, "forms": [{"form": "A", "C": {"height_A": 1.09, "neighbours_A": {"Mo": [2.12, 2.23, 2.28, 2.29, 2.29, 2.35, 2.44]}, "next_atom_beyond_those_A": 2.97, "Voronoi_volume_A3": 10.8, "from_the_nearest_Mo_site_A": 0.86, "Bader_charge_e": -1.44}, "host_atoms_well_off_their_sites": 1, "over_the_lowest_form_eV": {"r²SCAN": 0.0}}, {"form": "B", "C": {"height_A": 1.09, "neighbours_A": {"Mo": [2.12, 2.23, 2.28, 2.29, 2.3, 2.36, 2.43]}, "next_atom_beyond_those_A": 2.97, "Voronoi_volume_A3": 10.8, "from_the_nearest_Mo_site_A": 0.86, "Bader_charge_e": -1.44}, "host_atoms_well_off_their_sites": 1, "over_the_lowest_form_eV": {"r²SCAN": 0.03}}], "lowest_form_over_the_lowest_state_of_C_here_eV": {"r²SCAN": 2.29, "PBEsol": 2.29, "RPBE": 2.21}}, {"defect": "C as an interstitial", "searched": {"PET-OMAD": {"starts": 159, "forms": 39, "paths": 164}, "r²SCAN": {"forms": 6, "paths": 4, "further_tops_looked_at": 5}}, "forms": [{"form": "A", "C": {"height_A": 0.26, "neighbours_A": {"Mo": [2.12, 2.12, 2.21, 2.22, 2.23, 2.3, 2.3]}, "next_atom_beyond_those_A": 3.59, "Voronoi_volume_A3": 10.1, "Bader_charge_e": -1.51}, "over_the_lowest_form_eV": {"r²SCAN": 0.0}}, {"form": "B", "C": {"height_A": 1.32, "neighbours_A": {"Mo": [2.11, 2.11, 2.21, 2.23, 2.23, 2.33, 2.33]}, "next_atom_beyond_those_A": 3.48, "Voronoi_volume_A3": 10.0, "Bader_charge_e": -1.52}, "over_the_lowest_form_eV": {"r²SCAN": 0.53}}, {"form": "C", "C": {"height_A": 0.0, "neighbours_A": {"Mo": [2.03, 2.03, 2.28, 2.29, 2.31, 2.31, 2.33]}, "next_atom_beyond_those_A": 3.57, "Voronoi_volume_A3": 10.1, "Bader_charge_e": -1.54}, "over_the_lowest_form_eV": {"r²SCAN": 1.15}}, {"form": "D", "C": {"height_A": 0.0, "neighbours_A": {"Mo": [2.03, 2.03, 2.28, 2.29, 2.31, 2.31, 2.32]}, "next_atom_beyond_those_A": 3.57, "Voronoi_volume_A3": 10.1, "Bader_charge_e": -1.54}, "over_the_lowest_form_eV": {"r²SCAN": 1.17}}, {"form": "E", "C": {"height_A": 0.36, "neighbours_A": {"Mo": [2.0, 2.02, 2.16, 2.21, 2.3, 2.31]}, "next_atom_beyond_those_A": 3.31, "Voronoi_volume_A3": 10.7, "Bader_charge_e": -1.46}, "over_the_lowest_form_eV": {"r²SCAN": 1.64}}, {"form": "F", "C": {"height_A": 0.37, "neighbours_A": {"Mo": [2.0, 2.02, 2.16, 2.21, 2.3, 2.31]}, "next_atom_beyond_those_A": 3.31, "Voronoi_volume_A3": 10.7, "Bader_charge_e": -1.46}, "over_the_lowest_form_eV": {"r²SCAN": 1.66}}], "lowest_form_over_the_lowest_state_of_C_here_eV": {"r²SCAN": 0.0, "PBEsol": 0.0, "RPBE": 0.0}, "main_hops": [{"hop": 1, "between_forms": ["E", "C"], "atoms_that_move_A": [["C", 1.09]], "C_at_the_top": {"height_A": 0.18, "neighbours_A": {"Mo": [2.03, 2.14, 2.15, 2.15, 2.17]}, "next_atom_beyond_those_A": 2.79, "Voronoi_volume_A3": 10.9, "Bader_charge_e": -1.44}, "top_over_its_two_ends_eV": {"r²SCAN": [0.18, 0.67]}, "top_over_the_lowest_form_eV": {"r²SCAN": 1.82}}, {"hop": 2, "between_forms": ["F", "D"], "atoms_that_move_A": [["C", 1.1]], "C_at_the_top": {"height_A": 0.18, "neighbours_A": {"Mo": [2.03, 2.14, 2.15, 2.15, 2.17]}, "next_atom_beyond_those_A": 2.79, "Voronoi_volume_A3": 10.9, "Bader_charge_e": -1.44}, "top_over_its_two_ends_eV": {"r²SCAN": [0.18, 0.67]}, "top_over_the_lowest_form_eV": {"r²SCAN": 1.83}}, {"hop": 3, "between_forms": ["E", "B"], "atoms_that_move_A": [["C", 1.63]], "C_at_the_top": {"height_A": 0.74, "neighbours_A": {"Mo": [2.0, 2.0, 2.14, 2.15]}, "next_atom_beyond_those_A": 2.62, "Voronoi_volume_A3": 11.0, "Bader_charge_e": -1.37}, "top_over_its_two_ends_eV": {"r²SCAN": [0.29, 1.41]}, "top_over_the_lowest_form_eV": {"r²SCAN": 1.93}}, {"hop": 4, "between_forms": ["F", "B"], "atoms_that_move_A": [["C", 1.63]], "C_at_the_top": {"height_A": 0.75, "neighbours_A": {"Mo": [2.0, 2.0, 2.14, 2.15]}, "next_atom_beyond_those_A": 2.62, "Voronoi_volume_A3": 11.0, "Bader_charge_e": -1.37}, "top_over_its_two_ends_eV": {"r²SCAN": [0.28, 1.41]}, "top_over_the_lowest_form_eV": {"r²SCAN": 1.94}}], "lowest_route_along_[310]": {"hops_in_a_repeat": 8, "repeat_A": {"[310]": 4.98, "[-130]": 4.98}, "highest_hop": 4, "migration_barrier_eV": {"r²SCAN": 1.94, "PBEsol": 1.92, "RPBE": 1.81}}, "lowest_route_along_[-130]": {"hops_in_a_repeat": 8, "repeat_A": {"[310]": 4.98, "[-130]": 4.98}, "highest_hop": 4, "migration_barrier_eV": {"r²SCAN": 1.94, "PBEsol": 1.92, "RPBE": 1.81}}}], "result": {"in the perfect crystal": {"carried_in_r²SCAN_by": "C as an interstitial", "activation_energy_eV": {"r²SCAN": 1.32, "PBEsol": 1.33, "RPBE": 1.24}}, "along [310]": {"carried_in_r²SCAN_by": "C as an interstitial", "activation_energy_eV": {"r²SCAN": 1.94, "PBEsol": 1.92, "RPBE": 1.81}}, "along [-130]": {"carried_in_r²SCAN_by": "C as an interstitial", "activation_energy_eV": {"r²SCAN": 1.94, "PBEsol": 1.92, "RPBE": 1.81}}, "segregation_energy_eV_negative_if_bound": {"r²SCAN": -2.97, "PBEsol": -2.88, "RPBE": -2.69}, "easiest_top_over_the_lowest_state_in_the_perfect_crystal_eV": {"r²SCAN": -1.03, "PBEsol": -0.96, "RPBE": -0.88}, "easiest_direction_less_the_perfect_crystal_eV": {"r²SCAN": 0.62, "PBEsol": 0.59, "RPBE": 0.57}, "agreement": "The methods agree on the sign. In r²SCAN, PBEsol and RPBE the activation energy is higher along the boundary. They span 0.05 eV, or 8% of the largest.", "with_the_segregation_energy_counted": {"about": "That difference plus the segregation energy is the change in the activation energy of the flux of C, while it's dilute and in equilibrium with the perfect crystal. A strongly bound one soon fills its sites, and then gains less.", "easiest_direction_less_the_perfect_crystal_eV": {"r²SCAN": -2.35, "PBEsol": -2.3, "RPBE": -2.12}, "agreement": "The methods agree on the sign. In r²SCAN, PBEsol and RPBE that flux has a lower activation energy along the boundary. They span 0.23 eV, or 10% of the largest."}, "log10_rates": {"about": "The common logarithm of (kT/h) exp(−E/kT), per second, with that activation energy as E. The prefactor is assumed, and entropies and correlation are left out, so it may be off by a few powers of ten.", "at_100_C": {"easiest direction": {"r²SCAN": -13.3, "PBEsol": -13.0, "RPBE": -11.6, "spread": 1.7}, "perfect crystal": {"r²SCAN": -4.9, "PBEsol": -5.1, "RPBE": -3.9, "spread": 1.2}}, "at_400_C": {"easiest direction": {"r²SCAN": -1.4, "PBEsol": -1.2, "RPBE": -0.4, "spread": 1.0}, "perfect crystal": {"r²SCAN": 3.3, "PBEsol": 3.2, "RPBE": 3.9, "spread": 0.7}}}}, "structures": {"of": "C as an interstitial, at the boundary, relaxed in r²SCAN", "cell_A": [[9.9636, 0.0, 0.0], [0.0, 9.9636, 0.0], [-1.9842, 1.9842, 26.1971]], "boundary_at_z_A": 13.1, "symbols": "Mo Mo Mo Mo Mo Mo Mo Mo Mo Mo Mo Mo Mo Mo Mo Mo Mo Mo Mo Mo Mo Mo Mo Mo Mo Mo Mo Mo Mo Mo Mo Mo Mo Mo Mo Mo Mo Mo Mo Mo Mo Mo Mo Mo Mo Mo Mo Mo Mo Mo Mo Mo Mo Mo Mo Mo Mo Mo Mo Mo Mo Mo Mo Mo Mo Mo Mo Mo Mo Mo Mo Mo Mo Mo Mo Mo Mo Mo Mo Mo Mo Mo Mo Mo Mo Mo Mo Mo Mo Mo Mo Mo Mo Mo Mo Mo Mo Mo Mo Mo Mo Mo Mo Mo Mo Mo Mo Mo Mo Mo Mo Mo Mo Mo Mo Mo Mo Mo Mo Mo Mo Mo Mo Mo Mo Mo Mo Mo Mo Mo Mo Mo Mo Mo Mo Mo Mo Mo Mo Mo Mo Mo Mo Mo Mo Mo Mo Mo Mo Mo Mo Mo Mo Mo Mo Mo Mo Mo Mo Mo Mo Mo Mo Mo C", "lowest_form_A": [[8.54, 0.08, 0.0], [5.4, 1.92, 0.0], [1.43, -0.25, 0.39], [2.55, 2.24, 0.39], [3.64, 0.35, 1.73], [5.33, -3.34, 1.73], [6.58, -0.43, 1.92], [7.37, 2.43, 1.92], [4.48, 3.49, 1.95], [4.99, 2.98, 24.25], [3.92, 5.87, 24.27], [6.05, 0.1, 24.27], [3.14, -1.15, 24.47], [1.84, 2.14, 24.47], [3.74, 1.05, 25.81], [1.25, -0.07, 25.81], [13.52, 5.06, 0.0], [10.38, 6.9, 0.0], [6.41, 4.73, 0.39], [7.53, 7.23, 0.39], [8.62, 5.33, 1.73], [10.31, 1.65, 1.73], [11.56, 4.55, 1.92], [12.35, 7.41, 1.92], [9.46, 8.47, 1.95], [9.97, 7.96, 24.25], [8.91, 10.85, 24.27], [11.03, 5.08, 24.27], [8.13, 3.83, 24.47], [6.83, 7.12, 24.47], [8.72, 6.03, 25.81], [6.23, 4.91, 25.81], [1.5, -0.46, 3.39], [2.48, 2.45, 3.4], [4.48, -1.5, 3.4], [5.46, 1.5, 3.41], [8.49, 0.5, 3.42], [5.48, -3.48, 4.94], [3.49, 0.49, 4.94], [7.47, 2.49, 4.98], [6.48, -0.5, 4.99], [4.49, 3.49, 5.0], [1.49, -0.49, 6.52], [4.49, -1.5, 6.53], [2.49, 2.49, 6.54], [5.48, 1.5, 6.54], [8.47, 0.5, 6.55], [0.49, 1.5, 8.08], [3.48, 0.5, 8.09], [2.49, -2.5, 8.09], [6.48, -0.49, 8.14], [4.49, 3.47, 8.15], [1.46, -0.5, 9.63], [4.52, -1.5, 9.63], [5.48, 1.49, 9.67], [2.5, 2.53, 9.69], [8.46, 0.46, 9.7], [0.5, 1.51, 11.13], [2.63, -2.39, 11.15], [3.35, 0.39, 11.15], [4.64, 3.3, 11.38], [6.3, -0.35, 11.36], [2.42, 2.76, 12.7], [3.56, 5.21, 12.7], [1.21, 0.08, 13.27], [4.77, -2.07, 13.26], [6.7, 2.05, 13.49], [4.18, 0.87, 13.49], [6.12, -0.15, 14.84], [4.84, 3.12, 14.83], [1.94, 1.91, 15.05], [-0.97, 1.1, 15.04], [2.99, -1.0, 15.07], [6.94, 1.99, 16.51], [4.03, 0.99, 16.51], [2.99, 3.98, 16.52], [4.99, -1.99, 16.54], [0.99, -0.01, 16.55], [4.97, 2.99, 18.05], [5.99, -0.01, 18.06], [-0.99, 1.0, 18.1], [2.0, 1.98, 18.11], [2.99, -1.0, 18.11], [6.97, 1.99, 19.65], [2.99, 3.98, 19.66], [3.99, 0.99, 19.66], [4.99, -2.0, 19.67], [1.0, -0.01, 19.67], [4.99, 2.98, 21.2], [5.98, 0.0, 21.21], [3.99, 5.97, 21.22], [1.99, 1.99, 21.26], [3.0, -1.0, 21.26], [6.98, 2.01, 22.78], [3.0, 3.96, 22.79], [0.0, 2.98, 22.79], [3.95, 0.99, 22.8], [1.04, -0.0, 22.81], [6.48, 4.52, 3.39], [7.47, 7.43, 3.4], [9.46, 3.49, 3.41], [10.44, 6.48, 3.41], [13.47, 5.48, 3.41], [10.46, 1.51, 4.94], [8.47, 5.47, 4.94], [12.45, 7.47, 4.98], [11.46, 4.48, 4.99], [9.46, 8.47, 4.99], [6.47, 4.48, 6.54], [9.47, 3.49, 6.54], [7.47, 7.47, 6.54], [10.46, 6.48, 6.54], [13.45, 5.47, 6.55], [5.48, 6.47, 8.08], [8.46, 5.48, 8.1], [7.48, 2.49, 8.11], [11.46, 4.5, 8.15], [9.46, 8.46, 8.14], [6.46, 4.48, 9.67], [9.48, 3.49, 9.68], [10.46, 6.48, 9.67], [7.49, 7.51, 9.7], [13.45, 5.44, 9.69], [5.48, 6.46, 11.13], [7.58, 2.56, 11.17], [8.37, 5.41, 11.18], [9.64, 8.32, 11.36], [11.3, 4.67, 11.38], [7.46, 7.72, 12.68], [8.49, 10.22, 12.68], [6.4, 4.92, 13.1], [9.54, 3.04, 13.1], [11.77, 7.1, 13.48], [9.25, 5.92, 13.49], [11.11, 4.85, 14.83], [9.82, 8.11, 14.84], [6.95, 6.86, 15.04], [4.05, 6.05, 15.05], [7.98, 3.98, 15.04], [11.92, 6.97, 16.5], [9.01, 5.98, 16.51], [7.97, 8.96, 16.52], [9.96, 3.01, 16.52], [5.99, 4.96, 16.52], [9.96, 7.97, 18.06], [10.97, 4.98, 18.06], [3.99, 5.98, 18.1], [6.98, 6.96, 18.1], [7.97, 3.98, 18.1], [11.96, 6.97, 19.65], [7.98, 8.96, 19.65], [8.97, 5.97, 19.66], [9.97, 2.99, 19.66], [5.99, 4.97, 19.66], [9.97, 7.97, 21.2], [10.96, 4.98, 21.21], [8.97, 10.95, 21.22], [6.97, 6.97, 21.26], [7.99, 3.98, 21.26], [11.96, 6.99, 22.78], [7.98, 8.94, 22.79], [4.99, 7.96, 22.8], [8.93, 5.97, 22.8], [6.02, 4.98, 22.8], [2.99, -1.0, 12.84]], "top_of_the_easiest_route_A": [[8.54, 0.08, 0.0], [5.4, 1.92, 0.0], [1.43, -0.25, 0.39], [2.55, 2.24, 0.39], [3.64, 0.35, 1.73], [5.33, -3.34, 1.73], [6.58, -0.43, 1.92], [7.37, 2.43, 1.92], [4.48, 3.49, 1.95], [4.99, 2.98, 24.25], [3.92, 5.87, 24.27], [6.05, 0.1, 24.27], [3.14, -1.15, 24.47], [1.84, 2.14, 24.47], [3.74, 1.05, 25.81], [1.25, -0.07, 25.81], [13.52, 5.06, 0.0], [10.38, 6.9, 0.0], [6.41, 4.73, 0.39], [7.53, 7.23, 0.39], [8.62, 5.33, 1.73], [10.31, 1.65, 1.73], [11.56, 4.55, 1.92], [12.35, 7.41, 1.92], [9.46, 8.47, 1.95], [9.97, 7.96, 24.25], [8.91, 10.85, 24.27], [11.03, 5.08, 24.27], [8.13, 3.83, 24.47], [6.83, 7.12, 24.47], [8.72, 6.03, 25.81], [6.23, 4.91, 25.81], [1.51, -0.46, 3.39], [2.49, 2.45, 3.4], [4.49, -1.5, 3.4], [5.46, 1.5, 3.41], [8.5, 0.49, 3.41], [5.49, -3.48, 4.94], [3.5, 0.49, 4.94], [7.48, 2.48, 4.98], [6.5, -0.5, 4.98], [4.5, 3.48, 5.0], [1.52, -0.5, 6.53], [4.51, -1.5, 6.53], [2.51, 2.48, 6.55], [5.5, 1.49, 6.54], [8.5, 0.49, 6.54], [0.53, 1.49, 8.08], [3.52, 0.49, 8.11], [2.52, -2.5, 8.1], [6.52, -0.51, 8.12], [4.51, 3.47, 8.15], [1.52, -0.5, 9.67], [4.54, -1.52, 9.65], [5.53, 1.5, 9.65], [2.53, 2.52, 9.71], [8.52, 0.45, 9.66], [0.54, 1.49, 11.14], [2.63, -2.4, 11.18], [3.51, 0.45, 11.18], [4.64, 3.34, 11.38], [6.49, -0.46, 11.25], [2.33, 2.82, 12.69], [3.56, 5.29, 12.7], [1.43, -0.07, 13.05], [4.48, -1.7, 13.0], [6.66, 1.93, 13.46], [3.93, 1.1, 13.76], [6.06, -0.21, 14.82], [4.82, 3.24, 14.86], [1.82, 1.97, 15.09], [-1.0, 1.09, 15.02], [2.93, -0.99, 15.09], [6.88, 1.98, 16.49], [3.98, 1.01, 16.59], [2.96, 4.01, 16.55], [4.95, -1.97, 16.53], [0.96, -0.01, 16.55], [4.95, 3.0, 18.06], [5.96, -0.0, 18.05], [-1.03, 1.0, 18.09], [1.96, 1.99, 18.13], [2.96, -1.0, 18.13], [6.95, 1.99, 19.64], [2.97, 3.99, 19.66], [3.96, 1.0, 19.68], [4.96, -1.99, 19.66], [0.98, -0.0, 19.67], [4.97, 2.99, 21.2], [5.97, 0.0, 21.21], [3.97, 5.97, 21.22], [1.97, 1.99, 21.27], [2.99, -1.0, 21.26], [6.97, 2.01, 22.78], [2.99, 3.96, 22.79], [-0.0, 2.98, 22.8], [3.94, 0.99, 22.81], [1.03, 0.0, 22.81], [6.49, 4.52, 3.39], [7.47, 7.43, 3.39], [9.47, 3.48, 3.4], [10.45, 6.48, 3.41], [13.48, 5.47, 3.42], [10.47, 1.5, 4.93], [8.48, 5.46, 4.94], [12.47, 7.47, 4.98], [11.48, 4.48, 4.99], [9.49, 8.46, 4.99], [6.49, 4.48, 6.53], [9.49, 3.48, 6.54], [7.49, 7.46, 6.52], [10.48, 6.47, 6.54], [13.47, 5.47, 6.55], [5.5, 6.46, 8.09], [8.49, 5.47, 8.09], [7.5, 2.48, 8.09], [11.48, 4.49, 8.15], [9.51, 8.45, 8.13], [6.48, 4.47, 9.68], [9.51, 3.47, 9.67], [10.5, 6.48, 9.65], [7.52, 7.45, 9.64], [13.48, 5.44, 9.71], [5.51, 6.47, 11.19], [7.6, 2.52, 11.16], [8.4, 5.39, 11.17], [9.63, 8.28, 11.34], [11.3, 4.69, 11.37], [7.47, 7.64, 12.72], [8.64, 10.19, 12.71], [6.5, 4.76, 13.0], [9.48, 3.07, 13.1], [11.71, 7.06, 13.49], [9.23, 5.89, 13.52], [11.13, 4.84, 14.83], [9.78, 8.13, 14.82], [6.88, 6.85, 15.0], [4.04, 6.12, 15.02], [7.94, 3.96, 15.05], [11.89, 6.98, 16.5], [8.98, 5.98, 16.5], [7.94, 8.96, 16.51], [9.91, 3.01, 16.54], [5.96, 4.98, 16.54], [9.93, 7.97, 18.05], [10.94, 4.99, 18.06], [3.97, 5.99, 18.1], [6.95, 6.97, 18.1], [7.95, 3.98, 18.11], [11.93, 6.98, 19.65], [7.95, 8.96, 19.65], [8.95, 5.98, 19.65], [9.94, 2.99, 19.66], [5.97, 4.98, 19.67], [9.95, 7.97, 21.2], [10.95, 4.99, 21.21], [8.95, 10.95, 21.22], [6.95, 6.97, 21.25], [7.97, 3.98, 21.26], [11.95, 6.99, 22.79], [7.97, 8.94, 22.79], [4.98, 7.97, 22.79], [8.93, 5.97, 22.8], [6.01, 4.98, 22.81], [5.28, 0.7, 12.35]]}, "run_times": ["search for forms and paths on the learned potential PET-OMAD, 7 runs (164 to 165 atoms): 3 to 177 s each on 8 vCPUs (AMD EPYC, Intel Xeon).", "search for forms and paths on the learned potential PET-OMAD (165 atoms): 980 s on 16 vCPUs (AMD EPYC).", "r²SCAN relaxations of forms, paths and saddles in the DFT code, 15 runs (164 to 165 atoms): 208 to 1,574 s each on 16 vCPUs (AMD EPYC, Intel Xeon).", "r²SCAN single point, with a search for lower electronic states, in the DFT code, 15 runs (128 to 165 atoms): 32 to 58 s each on one H100.", "PBEsol stresses of the perfect crystal, for its lattice, in the DFT code (1 atoms): 5 s on 16 vCPUs (AMD EPYC).", "PBEsol single point, with a search for lower electronic states, in the DFT code, 9 runs (128 to 165 atoms): 25 to 32 s each on one H100.", "RPBE stresses of the perfect crystal, for its lattice, in the DFT code (1 atoms): 4 s on 16 vCPUs (AMD EPYC).", "RPBE single point, with a search for lower electronic states, in the DFT code, 9 runs (128 to 165 atoms): 18 to 46 s each on one H100.", "r²SCAN single point, with a search for lower electronic states, in the DFT code (164 atoms): 46 s on one H200.", "search for forms and paths on the learned potential PET-MAD, 5 runs (128 to 129 atoms): 4 to 359 s each on 8 vCPUs (AMD EPYC).", "r²SCAN relaxations of forms, paths and saddles in the DFT code, 3 runs (128 to 129 atoms): 424 to 1,476 s each on 8 vCPUs (AMD EPYC, Intel Xeon).", "r²SCAN single point, with a search for lower electronic states, in the DFT code (128 atoms): 265 s on 16 vCPUs (AMD EPYC).", "PBEsol single point, with a search for lower electronic states, in the DFT code (128 atoms): 24 s on one H200.", "RPBE single point, with a search for lower electronic states, in the DFT code (128 atoms): 18 s on one H200."]}